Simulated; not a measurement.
{"formula": "ThTeO5", "space_group": "C2/c", "property": "Bader charges", "method": {"name": "r²SCAN, with Bader's analysis of the density", "program": "our DFT code", "known_error": "In our tests on over 100 crystals, our DFT code's and VASP's mean charges of an element differed by 0.01 e in the median, and by about 0.3 e at most, in perchlorates, where our DFT code's match a calculation with all the electrons."}, "notes": ["Sites are numbered by element in the order of the structure's list, and are given only where an element's atoms differ by 0.05 e or more.", "A Bader charge is not an oxidation state: in a salt it's usually smaller, and in an alloy it also counts how the atoms share the space.", "Our own script averages the atoms' charges, and gives any maximum of the density on a bond between two like atoms of a non-metal or metalloid to those atoms.", "The values leave out spin–orbit coupling.", "The remaining notes are on the crystal's structure and ground state.", "The gap in r²SCAN is typically 20 to 30% too narrow, by our tests."], "structure": {"cell": {"a": 9.019, "b": 6.597, "c": 7.726, "beta": 115.39}, "sites": [["Th", "4e", 0, 0.4611, 0.25], ["Te", "4a", 0, 0, 0], ["O", "4e", 0, 0.076, 0.25], ["O", "8f", 0.009, 0.2888, 0.9723], ["O", "8f", 0.2288, 0.0153, 0.6168]], "relaxed_in": "r²SCAN", "starting_structure": "a guess, made by putting other elements into another crystal's structure, and relaxing or resizing it with learned potentials"}, "values": {"mean_charges_e": {"Th": 2.88, "Te": 3.5, "O": -1.28}, "charges_of_unlike_sites_e": {"O1": -1.29, "O2": -1.3, "O3": -1.25}, "mean_basin_volumes_Å3": {"Th": 17.8, "Te": 8.6, "O": 15.5}}, "ground_state": {"method": "r²SCAN", "program": "our DFT code", "energy_above_hull_meV_per_atom": 0, "magnetic_order": "none"}, "run_times": {"this_property": ["Our DFT code, r²SCAN single point with Bader charges (14 atoms, 196 k-points): 36 s on 4 vCPUs (Intel Xeon)."]}}